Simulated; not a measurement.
{"series": "The ideal strength of β-Si3N4-type crystals in tension along [0 0 0 1]", "what_changes": "the crystal", "about": "These values are gathered from the members' own records, and the series may have further members that aren't given here. A pair of members is compared in the methods that have both. The methods disagree on it if two put it in opposite orders, each by more than any stated margin, and it's otherwise too close to tell if one is within that margin. Signs are counted likewise. A percentage is null where the mean size is within the margin. Agreement between methods doesn't show that they're right.", "quantities": [{"quantity": "the peak stress, in GPa", "methods_and_checks": ["The ideal strength is the first peak of the true stress against the engineering strain, along a path that keeps the cell's periodicity and the symmetry that the load leaves. It is an upper bound for a crystal with no defects, and real ones usually fail far below it. Each functional followed its own path in VASP 6.6.1 (a patched build), but any value of HSE06's is an estimate from a single point. On the cases calculated so far, the main method missed its check against published measurements, most of them taken from abstracts or at second hand: the limit in tension should be at least the strength of the best whiskers, nanowires and sheets, and was 2.4 times that at the median of 31 axes. But it was over 10% below in 5, mostly fcc metals along [1 1 0], whose measurements are themselves doubtful. Over all, the order was right in 84% of the pairs whose measurements differ by over 30%."], "members": [{"member": "β-Si3N4-type Si3N4", "r2SCAN": 58.8, "PBEsol": 52.2, "RPBE": 50.7, "HSE06": 59.8}, {"member": "β-Si3N4-type Ge3N4", "r2SCAN": 38.5, "PBEsol": 34.7, "RPBE": 31.1, "HSE06": 42.0}], "agreement": {"margin": 0.2, "all methods": {"on_each_member's_sign": {"agree": 2, "disagree": 0}, "on_each_pair's_order": {"agree": 1, "disagree": 0}}, "PBEsol against r2SCAN": {"on_each_member's_sign": {"agree": 2, "disagree": 0}, "on_each_pair's_order": {"agree": 1, "disagree": 0}, "mean_difference": -5.2, "mean_absolute_difference_as_percent_of_the_mean_size": 10.7, "mean_absolute_difference_in_changes_between_members_as_percent_of_their_mean_size": 13.8}, "RPBE against r2SCAN": {"on_each_member's_sign": {"agree": 2, "disagree": 0}, "on_each_pair's_order": {"agree": 1, "disagree": 0}, "mean_difference": -7.75, "mean_absolute_difference_as_percent_of_the_mean_size": 15.9, "mean_absolute_difference_in_changes_between_members_as_percent_of_their_mean_size": 3.4}, "HSE06 against r2SCAN": {"on_each_member's_sign": {"agree": 2, "disagree": 0}, "on_each_pair's_order": {"agree": 1, "disagree": 0}, "mean_difference": 2.25, "mean_absolute_difference_as_percent_of_the_mean_size": 4.6, "mean_absolute_difference_in_changes_between_members_as_percent_of_their_mean_size": 12.3}}}, {"quantity": "the strain at the peak, in per cent", "methods_and_checks": ["The ideal strength is the first peak of the true stress against the engineering strain, along a path that keeps the cell's periodicity and the symmetry that the load leaves. It is an upper bound for a crystal with no defects, and real ones usually fail far below it. Each functional followed its own path in VASP 6.6.1 (a patched build), but any value of HSE06's is an estimate from a single point. On the cases calculated so far, the main method missed its check against published measurements, most of them taken from abstracts or at second hand: the limit in tension should be at least the strength of the best whiskers, nanowires and sheets, and was 2.4 times that at the median of 31 axes. But it was over 10% below in 5, mostly fcc metals along [1 1 0], whose measurements are themselves doubtful. Over all, the order was right in 84% of the pairs whose measurements differ by over 30%."], "members": [{"member": "β-Si3N4-type Si3N4", "r2SCAN": 22.5, "PBEsol": 22.5, "RPBE": 22.5}, {"member": "β-Si3N4-type Ge3N4", "r2SCAN": 22.5, "PBEsol": 20.0, "RPBE": 22.5}], "agreement": {"margin": 2.0, "all methods": {"on_each_member's_sign": {"agree": 2, "disagree": 0}, "on_each_pair's_order": {"agree": 0, "disagree": 0, "too_close_to_tell": 1}}, "PBEsol against r2SCAN": {"on_each_member's_sign": {"agree": 2, "disagree": 0}, "on_each_pair's_order": {"agree": 0, "disagree": 0, "too_close_to_tell": 1}, "mean_difference": -1.25, "mean_absolute_difference_as_percent_of_the_mean_size": 5.6, "mean_absolute_difference_in_changes_between_members_as_percent_of_their_mean_size": null}, "RPBE against r2SCAN": {"on_each_member's_sign": {"agree": 2, "disagree": 0}, "on_each_pair's_order": {"agree": 0, "disagree": 0, "too_close_to_tell": 1}, "mean_difference": 0.0, "mean_absolute_difference_as_percent_of_the_mean_size": 0.0, "mean_absolute_difference_in_changes_between_members_as_percent_of_their_mean_size": null}}}]}